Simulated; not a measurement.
{"formula": "La2Tc2Cl", "space_group": "P6_3/mmc", "property": "plasma frequency and Fermi velocity", "method": {"name": "r²SCAN+rVV10", "program": "The DFT code and BoltzTraP2 26.3.1", "known_error": "In our tests on 28 metals, its plasma frequencies missed the measured ones by 13% in the median and were mostly too high, most of all in the magnets Fe and FeSn, at 1.7 and 2.6 times the measured."}, "notes": ["BoltzTraP2 interpolated the bands from 500 irreducible k-points. The sums over the Fermi surface are at 300 K, without spin–orbit coupling. The plasma frequency is Drude's, unscreened. All electrons are taken to have one mean free path λ, which isn't calculated. Correlations that make electrons heavier are left out."], "structure": {"cell": {"a": 4.11, "c": 17.249}, "sites": [["La", "4e", 0, 0, 0.1221], ["Tc", "4f", "1/3", "2/3", 0.5186], ["Cl", "2c", "1/3", "2/3", 0.25]], "relaxed_in": "r²SCAN+rVV10", "starting_structure": "a guess, made by putting other elements into another crystal's structure, and relaxing or resizing it with learned potentials"}, "values": {"plasma_frequency_eV": 2.0, "rms_fermi_velocity_1e5_m_per_s": 3.07, "resistivity_times_mean_free_path_1e-16_ohm_m2": 39.4, "lowest_plasma_frequency_eV": 0.5, "highest_plasma_frequency_eV": 2.42, "resistivity_times_mean_free_path_along_best_axis_1e-16_ohm_m2": 27.2, "resistivity_times_mean_free_path_along_worst_axis_1e-16_ohm_m2": 391}, "ground_state": {"method": "r²SCAN+rVV10", "program": "dft", "energy_above_hull_meV_per_atom": 0, "magnetic_order": "none"}, "notes_on_the_results": {"notes": ["The plasma frequency is 2.42 eV in the ab plane and 0.50 along c, with a root mean square of 2.00. On their own k-mesh, these sums have 0.41 states per eV and atom at the Fermi level.", "The resistivity times λ is 27.2 × 10⁻¹⁶ Ω m² in the ab plane and 391 along c, with a harmonic mean of 39.4."]}, "run_times": {"this_property": ["r²SCAN+rVV10 single point with band energies, 7 runs (10 atoms, 300 k-points): from 6 s (bands at 32 k-points) to 27 s (bands at 320 k-points) on 16 vCPUs (Intel Xeon), summing to 2.3 min.", "BoltzTraP2, band interpolation and Boltzmann transport, 4 runs (10 atoms, 8 bands): from 3 s (32 irreducible k-points) to 7 s (500 irreducible k-points) on 4 vCPUs (AMD EPYC), summing to 17 s.", "Together these used 38 vCPU-minutes."]}}